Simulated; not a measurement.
{"formula": "RaTi(AsO4)2", "space_group": "C2/m", "property": "band gap", "method": {"name": "HSE06, without phonons or spin–orbit coupling, but for the values that name the coupling", "program": "dft"}, "notes": ["The change that spin–orbit coupling makes to the gap is from HSE06 made self-consistent with it.", "Coordinates of k are in the reciprocal axes of the conventional cell.", "The remaining notes are on the crystal's structure and ground state.", "Nearly all the compounds of Ra from which the hull is built are copies of like elements' compounds, so a missing competing phase is likelier than usual."], "structure": {"cell": {"a": 8.46, "b": 5.445, "c": 8.013, "beta": 94.66}, "sites": [["Ra", "2a", 0, 0, 0], ["Ti", "2c", 0, 0, 0.5], ["As", "4i", 0.3699, 0, 0.7], ["O", "4i", 0.2239, 0, 0.5448], ["O", "4i", 0.3151, 0, 0.8946], ["O", "8j", 0.0148, 0.2483, 0.3228]], "relaxed_in": "r²SCAN", "starting_structure": "a guess, made by putting other elements into another crystal's structure, with its cell estimated from like compounds, by learned potentials and a fit to DFT's volumes"}, "values": {"band_gap_eV": 4.41, "gap_type": "indirect, but nearly direct", "valence_top_at": "zone-boundary point k = (1, 0, 0)", "conduction_bottom_at": "zone-boundary point k = (1, 0, −0.5)", "least_direct_gap_eV": 4.43, "least_direct_gap_at": "zone-boundary point k = (1, 0, 0)", "band_gap_with_spin_orbit_eV": 4.41, "least_direct_gap_with_spin_orbit_eV": 4.43}, "ground_state": {"method": "r²SCAN", "program": "dft", "energy_above_hull_meV_per_atom": 0, "band_gap_eV": 3.1, "band_gap_with_spin_orbit_eV": 3.1, "magnetic_order": "none"}, "notes_on_the_results": {"on_the_method": {"known_error": "In our tests on 35 oxides of early transition metals to which it gave over 4 eV, HSE06's gap was always wider than the measured one, mostly an edge of absorption, by 1.0 eV on average."}}, "run_times": {"this_property": ["HSE06 single point with band energies, 2 runs (12 atoms): 8 s (18 k-points, bands at 1 k-point) and 13 s (30 k-points, bands at 5 k-points) on 16 vCPUs (Intel Xeon).", "HSE06+SOC single point with band energies (12 atoms, 18 k-points, bands at 1 k-point): 91 s on 32 vCPUs (Intel Xeon).", "Together these used 54 vCPU-minutes."]}}